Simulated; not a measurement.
{"series": "Adsorption of the compounds MF6 on hydroxylated monoclinic HfO₂(001), with 7.6 bridging OH per nm²", "what_changes": "the central atom M", "about": "These values are gathered from the members' own records, and the series may have further members that aren't given here. A pair of members is compared in the methods that have both. The methods disagree on it if two put it in opposite orders, each by more than any stated margin, and it's otherwise too close to tell if one is within that margin. Signs are counted likewise. A percentage is null where the mean size is within the margin. Agreement between methods doesn't show that they're right.", "quantities": [{"quantity": "adsorption energy, in eV", "methods_and_checks": ["Plane-wave PAW DFT, with one adsorbate in a periodic slab's cell. A learned potential proposed the poses, r²SCAN+rVV10 relaxed the best, and the other functionals took its lowest structure, which they relaxed again on metals and left as it was elsewhere, so another form may be lower in them. Each value is for the lowest structure found in which the adsorbate stays whole, counted from the clean slab and the free adsorbate, and is negative for binding. A member that reacted in every start, or in effect in its lowest structure, is missing. Reactions weren't searched for and no barrier was calculated, so a member with no remark on a lower product may be only metastable too. Members can also differ in their cell, as each one's coverage shows, and unlike surfaces in their slab's thickness and in how fully they're ended."], "members": [{"member": "SF6", "note": "0.9 per nm²; F partly bonded to the surface's Hf at 2.93 Å; its class is unchecked against measurements", "r²SCAN+rVV10": -0.37, "rev-vdW-DF2": -0.23, "RPBE-D3": -0.24, "HSE06-D3": -0.32, "ωB97M-V": -0.36}, {"member": "MoF6", "note": "0.9 per nm²; Mo bonded to the surface's O at 1.88 Å, hydrogen-bonded; the search also met a lower product of a reaction, at -2.99 eV in r²SCAN+rVV10; its class is unchecked against measurements", "r²SCAN+rVV10": -1.66, "rev-vdW-DF2": -1.13, "RPBE-D3": -0.74, "HSE06-D3": -1.53, "ωB97M-V": -1.63}, {"member": "WF6", "note": "0.9 per nm²; W bonded to the surface's O at 1.92 Å, hydrogen-bonded; its class is unchecked against measurements", "r²SCAN+rVV10": -1.63, "rev-vdW-DF2": -1.1, "RPBE-D3": -0.71, "HSE06-D3": -1.57, "ωB97M-V": -1.65}], "agreement": {"margin": 0.05, "all methods": {"on_each_member's_sign": {"agree": 3, "disagree": 0}, "on_each_pair's_order": {"agree": 2, "disagree": 0, "too_close_to_tell": 1}}, "rev-vdW-DF2 against r²SCAN+rVV10": {"on_each_member's_sign": {"agree": 3, "disagree": 0}, "on_each_pair's_order": {"agree": 2, "disagree": 0, "too_close_to_tell": 1}, "mean_difference": 0.4, "mean_absolute_difference_as_percent_of_the_mean_size": 32.8, "mean_absolute_difference_in_changes_between_members_as_percent_of_their_mean_size": 30.2}, "RPBE-D3 against r²SCAN+rVV10": {"on_each_member's_sign": {"agree": 3, "disagree": 0}, "on_each_pair's_order": {"agree": 2, "disagree": 0, "too_close_to_tell": 1}, "mean_difference": 0.657, "mean_absolute_difference_as_percent_of_the_mean_size": 53.8, "mean_absolute_difference_in_changes_between_members_as_percent_of_their_mean_size": 61.2}, "HSE06-D3 against r²SCAN+rVV10": {"on_each_member's_sign": {"agree": 3, "disagree": 0}, "on_each_pair's_order": {"agree": 2, "disagree": 0, "too_close_to_tell": 1}, "mean_difference": 0.08, "mean_absolute_difference_as_percent_of_the_mean_size": 6.6, "mean_absolute_difference_in_changes_between_members_as_percent_of_their_mean_size": 6.2}, "ωB97M-V against r²SCAN+rVV10": {"on_each_member's_sign": {"agree": 3, "disagree": 0}, "on_each_pair's_order": {"agree": 2, "disagree": 0, "too_close_to_tell": 1}, "mean_difference": 0.00667, "mean_absolute_difference_as_percent_of_the_mean_size": 1.6, "mean_absolute_difference_in_changes_between_members_as_percent_of_their_mean_size": 3.9}}}]}